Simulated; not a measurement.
{"formula": "Sc2Pt2Ge3", "space_group": "Cmcm", "property": "plasma frequency and Fermi velocity", "method": {"name": "r²SCAN", "program": "The DFT code and BoltzTraP2 26.3.1", "known_error": "In our tests on 28 metals, its plasma frequencies missed the measured ones by 13% in the median and were mostly too high, most of all in the magnets Fe and FeSn, at 1.7 and 2.6 times the measured."}, "notes": ["BoltzTraP2 interpolated the bands from 1035 irreducible k-points. The sums over the Fermi surface are at 300 K, without spin–orbit coupling. The plasma frequency is Drude's, unscreened. All electrons are taken to have one mean free path λ, which isn't calculated. Correlations that make electrons heavier are left out."], "structure": {"cell": {"a": 4.038, "b": 17.59, "c": 6.949}, "sites": [["Sc", "4c", 0, 0.0521, 0.25], ["Sc", "4c", 0, 0.8463, 0.25], ["Pt", "8f", 0, 0.3071, 0.5444], ["Ge", "4c", 0, 0.2235, 0.25], ["Ge", "8f", 0, 0.4379, 0.0689]], "relaxed_in": "r²SCAN", "starting_structure": "a guess, made by putting other elements into a known structure and scaling its cell"}, "values": {"plasma_frequency_eV": 2.27, "rms_fermi_velocity_1e5_m_per_s": 3.24, "resistivity_times_mean_free_path_1e-16_ohm_m2": 34.5, "lowest_plasma_frequency_eV": 1.67, "highest_plasma_frequency_eV": 2.83, "resistivity_times_mean_free_path_along_best_axis_1e-16_ohm_m2": 23.6, "resistivity_times_mean_free_path_along_worst_axis_1e-16_ohm_m2": 58.5}, "ground_state": {"method": "r²SCAN", "program": "dft", "energy_above_hull_meV_per_atom": 159, "magnetic_order": "none"}, "notes_on_the_results": {"notes": ["The plasma frequency is 2.83 eV along a, 2.16 along b and 1.67 along c, with a root mean square of 2.27. On their own k-mesh, these sums have 0.33 states per eV and atom at the Fermi level.", "The resistivity times λ is 23.6 × 10⁻¹⁶ Ω m² along a, 36.4 along b and 58.5 along c, with a harmonic mean of 34.5."]}, "run_times": {"this_property": ["r²SCAN single point with band energies, 7 runs (14 atoms, 200 k-points): from 8 s (bands at 80 k-points) to 88 s (bands at 320 k-points) on 16 vCPUs, summing to 4.5 min.", "BoltzTraP2, band interpolation and Boltzmann transport, 4 runs (14 atoms, 5 bands): from 3 s (80 irreducible k-points) to 6 s (1,035 irreducible k-points) on 4 vCPUs (AMD EPYC), summing to 15 s.", "Together these used 73 vCPU-minutes."]}}